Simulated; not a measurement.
{"formula": "Pd(SeO3)2", "space_group": "P2_1/c", "property": "phonon spectrum", "method": {"name": "harmonic phonons by finite displacements in r²SCAN", "program": "The DFT code for the forces and phonopy 4.13 for the interpolation, with our own scripts for the force constants and sums", "known_error": "In our tests of r²SCAN on insulators without moments, the highest optical frequency at Γ, without any longitudinal shift, was typically 1.3% from the measured one (91 crystals) and the entropy at 298 K 1.2% (62), with nine in ten within about 6 and 4%, but one soft polar mode was 30% too low."}, "notes": ["The force constants are from frozen waves at 8 distinct wavevectors, on a superlattice that is at least 10 Å across.", "The LO–TO splitting is from Born charges and ε∞ found by perturbation theory with r²SCAN.", "The sums over the modes are given whether or not the crystal survives to each temperature, and leave out anharmonicity and thermal expansion.", "An instability between the calculated wavevectors could be missed, as could a weak one to a uniform strain.", "The Debye temperature is that of a Debye spectrum with the same mean frequency, and can lie far from the usual one, which rests on the sound waves.", "Wavevectors q are in the reciprocal axes of the conventional cell.", "The remaining notes are on the crystal's structure and ground state.", "In our tests on compounds of Rh, Ir, Pd, Pt or Au with oxygen or a halogen, the gap in r²SCAN was typically 30 to 50% narrower than HSE06's, which may itself be too wide."], "caution": "Some of these results are doubtful; see the notes after them.", "structure": {"cell": {"a": 5.167, "b": 6.817, "c": 8.926, "beta": 124.27}, "sites": [["Pd", "2a", 0, 0, 0], ["Se", "4e", 0.3226, 0.1797, 0.8078], ["O", "4e", 0.1991, 0.0801, 0.2573], ["O", "4e", 0.2847, 0.7319, 0.5816], ["O", "4e", 0.3181, 0.166, 1.0007]], "relaxed_in": "r²SCAN", "starting_structure": "a guess, made by putting other elements into another crystal's structure, and relaxing or resizing it with learned potentials"}, "values": {"has_imaginary_modes": false, "highest_frequency_cm-1": 806, "optical_frequencies_at_gamma_cm-1": [77, 89, 125, 134, 135, 139, 142, 143, 158, 167, 196, 211, 213, 220, 221, 240, 242, 244, 254, 264, 280, 297, 301, 321, 328, 338, 344, 477, 480, 487, 497, 531, 539, 544, 550, 554, 568, 610, 611, 632, 632, 646, 649, 693, 698, 709, 733, 787, 789, 794, 805], "frequencies_at_zone_boundary_cm-1": {"q = (0, 1/2, 1/2)": [42, 42, 61, 61, 100, 100, 104, 104, 141, 141, 161, 161, 200, 200, 210, 210, 221, 221, 243, 243, 254, 254, 254, 254, 312, 312, 314, 314, 343, 343, 481, 481, 494, 494, 535, 535, 544, 544, 557, 557, 612, 612, 637, 637, 647, 647, 696, 696, 738, 738, 795, 795, 797, 797], "q = (0, 1/2, 0)": [50, 50, 63, 63, 94, 94, 114, 114, 144, 144, 147, 147, 191, 191, 204, 204, 228, 228, 242, 242, 253, 253, 263, 263, 314, 314, 319, 319, 341, 341, 488, 488, 501, 501, 510, 510, 543, 543, 592, 592, 605, 605, 633, 633, 676, 676, 696, 696, 732, 732, 790, 790, 799, 799], "q = (0, 0, 1/2)": [57, 57, 68, 68, 85, 85, 120, 120, 139, 139, 150, 150, 179, 179, 217, 217, 229, 229, 235, 235, 251, 251, 272, 272, 303, 303, 324, 324, 345, 345, 486, 486, 501, 501, 509, 509, 545, 545, 594, 594, 607, 607, 631, 631, 676, 676, 696, 696, 735, 735, 792, 792, 799, 799], "q = (1/2, 1/2, 0)": [57, 57, 99, 99, 112, 112, 126, 126, 149, 149, 157, 157, 192, 192, 199, 199, 211, 211, 242, 242, 251, 251, 274, 274, 290, 290, 314, 314, 327, 327, 494, 494, 504, 504, 511, 511, 566, 566, 582, 582, 599, 599, 632, 632, 661, 661, 690, 690, 731, 731, 793, 793, 799, 799], "q = (1/2, 0, 0)": [60, 81, 89, 101, 102, 103, 127, 142, 148, 149, 156, 158, 176, 196, 207, 211, 218, 226, 237, 238, 242, 262, 262, 276, 280, 280, 315, 315, 334, 343, 475, 479, 501, 509, 524, 536, 556, 559, 561, 565, 604, 612, 633, 635, 646, 653, 694, 704, 732, 740, 790, 797, 797, 804], "q = (1/2, 0, 1/2)": [79, 79, 92, 92, 95, 95, 118, 118, 150, 150, 160, 160, 200, 200, 201, 201, 217, 217, 237, 237, 255, 255, 268, 268, 291, 291, 313, 313, 326, 326, 495, 495, 506, 506, 511, 511, 565, 565, 585, 585, 595, 595, 632, 632, 663, 663, 689, 689, 736, 736, 794, 794, 800, 800], "q = (1/2, 1/2, 1/2)": [83, 83, 86, 86, 98, 98, 138, 138, 138, 138, 157, 157, 200, 200, 220, 220, 221, 221, 231, 231, 233, 233, 272, 272, 290, 290, 311, 311, 338, 338, 476, 476, 503, 503, 532, 532, 561, 561, 564, 564, 605, 605, 632, 632, 651, 651, 701, 701, 734, 734, 794, 794, 799, 799]}, "dispersion_cm-1": {"(ζ, 0, 0)": {"ζ = 0": [0, 0, 0, 77, 89, 125, 133, 135, 141, 142, 143, 158, 167, 196, 211, 213, 221, 223, 240, 242, 245, 254, 264, 281, 297, 301, 321, 338, 341, 344, 477, 480, 487, 497, 532, 539, 550, 551, 554, 568, 610, 615, 632, 634, 649, 693, 698, 709, 733, 753, 787, 789, 794, 805], "ζ = 1/4*": [60, 69, 79, 91, 99, 102, 113, 123, 133, 143, 147, 152, 183, 202, 202, 213, 220, 227, 237, 242, 249, 252, 266, 284, 297, 308, 314, 316, 330, 335, 479, 482, 504, 507, 522, 531, 532, 547, 586, 587, 600, 605, 635, 637, 658, 661, 688, 704, 730, 748, 791, 792, 795, 806], "ζ = 1/2": [60, 81, 89, 101, 102, 103, 127, 142, 148, 149, 156, 158, 176, 196, 207, 211, 218, 226, 237, 238, 242, 262, 262, 276, 280, 280, 315, 315, 334, 343, 475, 479, 501, 509, 524, 536, 556, 559, 561, 565, 604, 612, 633, 635, 646, 653, 694, 704, 732, 740, 790, 797, 797, 804]}, "(0, ζ, 0)": {"ζ = 0": [0, 0, 0, 77, 89, 125, 134, 135, 139, 142, 143, 158, 167, 196, 211, 213, 220, 222, 242, 244, 249, 254, 264, 280, 301, 301, 321, 328, 338, 346, 477, 480, 487, 497, 531, 544, 547, 554, 555, 568, 610, 611, 632, 639, 646, 693, 698, 709, 733, 734, 787, 789, 794, 805], "ζ = 1/4*": [25, 34, 42, 76, 86, 106, 128, 129, 139, 145, 151, 151, 168, 204, 205, 207, 226, 229, 239, 239, 250, 252, 266, 272, 304, 309, 320, 326, 339, 344, 482, 484, 491, 497, 523, 529, 541, 546, 578, 581, 608, 610, 631, 637, 654, 694, 698, 700, 732, 733, 789, 790, 796, 803], "ζ = 1/2": [50, 50, 63, 63, 94, 94, 114, 114, 144, 144, 147, 147, 191, 191, 204, 204, 228, 228, 242, 242, 253, 253, 263, 263, 314, 314, 319, 319, 341, 341, 488, 488, 501, 501, 510, 510, 543, 543, 592, 592, 605, 605, 633, 633, 676, 676, 696, 696, 732, 732, 790, 790, 799, 799]}, "(0, 0, ζ)": {"ζ = 0": [0, 0, 0, 77, 89, 125, 133, 135, 142, 143, 146, 158, 167, 196, 211, 213, 221, 221, 240, 242, 245, 254, 264, 281, 297, 301, 321, 331, 344, 344, 477, 480, 487, 497, 531, 539, 550, 554, 557, 568, 610, 617, 632, 633, 649, 693, 698, 709, 733, 739, 787, 790, 794, 805], "ζ = 1/4*": [29, 37, 38, 78, 80, 121, 125, 129, 137, 142, 145, 154, 173, 189, 211, 219, 224, 225, 235, 242, 244, 260, 262, 278, 299, 303, 321, 329, 344, 345, 480, 484, 492, 497, 519, 530, 544, 547, 576, 586, 607, 616, 632, 632, 656, 693, 698, 699, 733, 738, 789, 793, 793, 804], "ζ = 1/2": [57, 57, 68, 68, 85, 85, 120, 120, 139, 139, 150, 150, 179, 179, 217, 217, 229, 229, 235, 235, 251, 251, 272, 272, 303, 303, 324, 324, 345, 345, 486, 486, 501, 501, 509, 509, 545, 545, 594, 594, 607, 607, 631, 631, 676, 676, 696, 696, 735, 735, 792, 792, 799, 799]}}, "density_of_states": {"bin_width_cm-1": 50, "percent_of_modes": [1, 8, 10, 7, 13, 8, 9, 0, 0, 5, 9, 5, 7, 6, 4, 6, 2]}, "mean_frequency_cm-1": 391, "mean_frequency_by_element_cm-1": {"Pd": 268, "Se": 240, "O": 461}, "debye_temperature_of_the_mean_frequency_K": 749, "widest_gap_cm-1": 129, "branch_groups": [{"branches": 30, "range_cm-1": [0, 346], "kinetic_energy_percent": {"O": 51, "Se": 33, "Pd": 17}}, {"branches": 18, "range_cm-1": [475, 709], "kinetic_energy_percent": {"O": 86}}, {"branches": 2, "range_cm-1": [729, 754], "kinetic_energy_percent": {"O": 86, "Se": 13}}, {"branches": 4, "range_cm-1": [787, 806], "kinetic_energy_percent": {"O": 91}}], "zero_point_energy_meV_per_atom": 72.6, "vibrational_free_energy_meV_per_atom": {"50 K": 72, "100 K": 71, "200 K": 61, "298 K": 45, "600 K": -39, "1000 K": -206}, "vibrational_entropy_J_per_K_mol_atoms": {"50 K": 1.6, "100 K": 5.2, "200 K": 12.7, "298 K": 19.1, "600 K": 33.6, "1000 K": 45.7}, "isochoric_heat_capacity_J_per_K_mol_atoms": {"50 K": 3.1, "100 K": 7.7, "200 K": 14.2, "298 K": 18.2, "600 K": 22.7, "1000 K": 24.1}, "isochoric_specific_heat_at_298_K_J_per_g_K": 0.453, "mean_on_site_force_constant_N_per_m": {"Pd": 624, "Se": 463, "O": 246}, "rms_displacement_along_one_axis_at_298_K_Å": null, "rms_displacement_along_one_axis_at_0_K_Å": null, "rms_displacement_by_axis_at_298_K_Å": null}, "ground_state": {"method": "r²SCAN", "program": "dft", "energy_above_hull_meV_per_atom": 0, "magnetic_order": "none"}, "notes_on_the_results": {"notes": ["No mode is imaginary at the wavevectors that were calculated. Between them the interpolation dips to 23i cm⁻¹ in a few modes, which is probably its own error. Calculated directly at q = (1/6, 0, −1/3), where it gave 21i, the lowest mode is 34 cm⁻¹.", "The optical frequencies at Γ are without the shift of the longitudinal modes, which takes none above the highest.", "The zone's boundary is listed only where a wave doubles the cell. The softest mode there has 37% of its kinetic energy on Pd, 36% on Se and 28% on O.", "The displacements are unsettled and may be far off, and the sums at 50 to 200 K are less sure than the rest, since they rest on the longest waves, which the interpolation makes too soft.", "The dispersion's lines are in the reciprocal axes of the conventional cell, and run from Γ up to the wave that doubles the primitive cell. A point with * is interpolated, which is least sure for the lowest branches, and can make a real mode imaginary. At ζ = 0 the longitudinal modes have their shift for that direction. Here the interpolation may well make the lowest modes too soft."]}, "run_times": {"this_property": ["r²SCAN single point (18 atoms, 96 k-points): 25 s on 4 vCPUs (AMD EPYC).", "r²SCAN single point, 146 runs: from 8 s (18 atoms, 96 k-points) to 2.7 min (108 atoms, 18 k-points) on 16 vCPUs, summing to 77 min.", "r²SCAN DFPT permittivity and Born charges with their ground state (18 atoms, 60 k-points, further k-points of its own for the field's response): 35 s on 16 vCPUs (AMD EPYC).", "phonopy, phonon spectrum and thermal properties from given force constants (18 atoms): 5 s on 4 vCPUs (AMD EPYC).", "phonopy, phonon density of states from given force constants (18 atoms): 3 s on 4 vCPUs (AMD EPYC).", "phonopy, phonon dispersion from given force constants (18 atoms): 1 s on 4 vCPUs (AMD EPYC).", "Together these used 21 vCPU-hours."]}}